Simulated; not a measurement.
{"material": "Fm-3m Al(100) on P4₂/mnm FeGa₃(001)", "family": "metals on semiconductors and insulators", "design": {"substrate": "FeGa3", "film": "Al", "fit": 1}, "method": "One abrupt interface between two stoichiometric slabs in vacuum, at 0 K, with the film strained to the substrate. Indices are on the axes of each space group's standard setting. Each crystal was relaxed beforehand in r²SCAN+rVV10 in VASP. The learned potential PET-MAD ranked its faces and endings, and with D3 chose the arrangement, and but for magnetic metals and some other magnets set the film's thinning and inner displacements and each slab's far face, which DFT holds as they are. r²SCAN+rVV10 in our DFT code (PAW, 480 eV, dipole correction) relaxed up to 6 Å on each side of the interface, and the same atoms of each slab alone, for up to three pairs of endings. The values are those of the pair with the highest work of separation less the cost of its two cuts, which is the potential's less what the bare slabs gain in DFT. Band edges are those of the unstrained bulk crystals in HSE06, plus any spin–orbit shift from r²SCAN in VASP, lined up by the atoms' potentials in each slab's middle, and followed to the interface along any field there.", "check_against_measurements": {"summary": "The barriers were compared with published measurements on 249 pairs, whatever face was measured and with a pair's two barriers related by its measured gap, and were 0.45 eV off for electrons and 0.53 for holes (root mean square), with the largest misses on wide gaps. Their differences between two substrates under one metal beat predicting none, though for electrons only narrowly without the gaps of over 5 eV, but those between two metals on one substrate didn't: they were 0.44 eV off against 0.38, though 70% of those measured at 0.2 eV or more had the right sign. The works were compared with those of 62 pairs, mostly from liquid drops on ceramics or glass and then raised by 28% (the median by which the solid metals' calculated surface energies exceed their liquids' measured surface tensions), and were 0.76 J/m² too high on average, most of all on nitrides, SiC and diamond, and their differences were worse than predicting none (1.04 against 0.54 J/m²). The dipole is unchecked. Where two metals' barriers were calculated to differ by 0.65 eV or more, the measured difference was typically a third of that, so a ranking of metals is the calculation's, and may not hold in real contacts. The 25 electron barriers that were calculated at 0.6 eV or less, with 1.5 eV or more for holes, were 0.5 eV too low on average. About a fifth of the library was added after this comparison: most of its magnets, ordered alloys and semimetals, every crystal of over 24 atoms, and those with Pr, Nd or a noble gas. Eleven electron barriers with those metals, seven of them Cr's, were then 0.77 eV off, or 0.43 without Cr on BN, which was 2.2 eV too low. Three more were stopped unfinished.", "properties": {"electron barrier": {"bar": "missed, with an error in a change of substrate of 0.63 eV, against a bar of 0.40 and 1.31 for predicting no change", "least_change_taken_as_resolved": "0.65 eV"}, "hole barrier": {"bar": "missed, with an error in a change of substrate of 0.80 eV, against a bar of 0.40 and 1.71 for predicting no change", "least_change_taken_as_resolved": "0.8 eV"}}, "failed": {"a barrier's change between two metals on one substrate": "an error of 0.44 eV, against a bar of 0.40 and 0.38 for predicting no change", "work of separation": "an error in a change of 1.04 J/m², against a bar of 0.45 and 0.54 for predicting no change"}}, "warnings": ["Nothing tests whether the two crystals would react, or whether this interface could be grown. Other faces, endings or oxygen contents can give very different values."], "caution": "Some of these results are doubtful; see the notes after them.", "substrate": {"formula": "FeGa3", "space_group": "P4_2/mnm", "lattice_lengths_A": [6.168, 6.168, 6.461], "face": "(001)", "cells_in_the_ending": 1, "outer_planes_before_relaxing": "Ga₂, Fe₂Ga₂ at 1.7 Å", "hse06_gap_eV": 0.92, "r2scan_rvv10_gap_without_spin_orbit_coupling_eV": 0.58, "spin_orbit_coupling_included": true, "bare_ionisation_energy_eV": 4.81, "bare_electron_affinity_eV": 3.89}, "film": {"formula": "Al", "space_group": "Fm-3m", "lattice_lengths_A": [3.978, 3.978, 3.978], "face": "(100)", "cells_in_the_ending": 1, "outer_planes_before_relaxing": "Al, Al at 2.0 Å", "note": "The lattice lengths are the unstrained crystal's, and the bare levels the strained film's.", "bare_work_function_eV": 4.24}, "fit": "5 cells of Al(100) on 1 of FeGa₃(001), with [031] along [100], in 38.0 Å² and 86 atoms; the film is strained by −1.9% and −1.9% in the plane and +2.3% along its normal", "values": {"electron_barrier_eV": 0.4, "hole_barrier_eV": 0.52, "work_of_separation_J_per_m2": 2.2, "shortest_distance_across_A": 2.41, "interface_dipole_eV": -0.04}, "standard_errors": {"work_of_separation_J_per_m2": 0.07, "electron_barrier_eV": 0.05, "hole_barrier_eV": 0.05, "interface_dipole_eV": 0.1, "shortest_distance_across_A": 0.02}, "definitions": {"electron_barrier_eV": "The substrate's conduction edge less the Fermi level.", "hole_barrier_eV": "The Fermi level less the substrate's valence edge.", "work_of_separation_J_per_m2": "The energy to part the interface into two relaxed slabs, with the film still strained.", "shortest_distance_across_A": "The shortest distance between an atom of the substrate and one of the film.", "interface_dipole_eV": "How far joining raises the film's levels against the substrate's, from where a common vacuum level puts them.", "standard_errors": "Rough allowances for tied endings, a field in a slab, charge in r²SCAN's bands or a semimetal's gap on the k-mesh. They aren't statistical, and leave out the method's own error."}, "search": ["the learned potential PET-MAD, with D3's dispersion, relaxed 30 placings of 2 pairs of endings, and has a work of separation of 2.26 J/m² for this one", "FeGa₃ ends, before relaxing and in one cell of its face, in Ga₂, Fe₂Ga₂ at 1.7 Å"], "other_endings": ["in the same DFT with FeGa₃ ending in another arrangement of the same planes, which ranks 0.10 J/m² behind: electron barrier 0.30 eV, hole barrier 0.62 eV, dipole +0.16 eV and work of separation 2.07 J/m² (its joined cell's furthest atom, of Al, moved 1.85 Å; less sure, for states deep in a bare slab's gap and a rearranged joined cell)", "another pair of endings ties with the first, in this ranking or in the potential's alone, so its values could have come first"], "bonding": "shortest distance across 2.41 Å (Al–Fe, the film's atom first); contacts within 1.17 times their covalent radii and 0.7 Å of both atoms' shortest: Al–Fe 10.5 per nm² at 2.41–2.47 Å, Al–Ga 21.0 per nm² at 2.54–2.77 Å", "structure": {"cell_A": [[6.168, 0.0, 0.0], [0.0, 6.168, 0.0], [0.0, 0.0, 48.0]], "symbols": "Ga Ga Fe Fe Ga Ga Ga Ga Ga Ga Fe Fe Ga Ga Ga Ga Ga Ga Fe Fe Ga Ga Ga Ga Ga Ga Fe Fe Ga Ga Ga Ga Ga Ga Fe Fe Ga Ga Ga Ga Ga Ga Fe Fe Ga Ga Ga Ga Ga Ga Fe Fe Ga Ga Ga Ga Al Al Al Al Al Al Al Al Al Al Al Al Al Al Al Al Al Al Al Al Al Al Al Al Al Al Al Al Al Al", "substrate_atoms": 56, "positions_from_the_learned_potential_A": [[2.21, 2.2, 6.82], [3.96, 3.95, 6.82], [5.28, 5.28, 8.2], [0.88, 0.89, 8.21], [0.01, 3.09, 7.99], [3.07, 6.15, 8.0], [1.01, 5.15, 9.69], [5.15, 1.02, 9.68], [4.07, 4.06, 9.86], [2.11, 2.11, 9.86], [4.04, 2.13, 11.41], [2.12, 4.04, 11.42], [0.0, 3.08, 11.41], [3.09, 6.17, 11.41], [2.13, 2.13, 12.95], [4.04, 4.04, 12.95], [5.21, 0.96, 13.12], [0.96, 5.21, 13.12], [5.2, 5.2, 14.65], [0.97, 0.97, 14.65], [0.0, 3.08, 14.65], [3.08, 0.0, 14.65], [0.96, 5.21, 16.18], [5.21, 0.96, 16.18], [4.04, 4.04, 16.35], [2.13, 2.13, 16.35], [4.05, 2.12, 17.88], [2.12, 4.05, 17.88], [0.0, 3.08, 17.88], [3.08, 0.0, 17.88], [2.13, 2.13, 19.41], [4.04, 4.04, 19.41], [5.21, 0.96, 19.58], [0.96, 5.21, 19.58], [5.2, 5.2, 21.11], [0.97, 0.97, 21.11], [0.0, 3.08, 21.11], [3.08, 0.0, 21.11], [0.96, 5.21, 22.64], [5.21, 0.96, 22.64], [4.04, 4.04, 22.81], [2.13, 2.13, 22.81], [4.05, 2.12, 24.34], [2.12, 4.05, 24.34], [6.17, 3.08, 24.36], [3.08, 0.0, 24.34], [2.15, 2.12, 25.89], [4.02, 4.06, 25.88], [5.18, 0.95, 26.03], [0.98, 5.23, 26.03], [5.2, 5.23, 27.55], [0.97, 0.95, 27.55], [6.15, 3.09, 27.53], [3.08, 0.01, 27.73], [4.3, 4.09, 29.37], [1.89, 2.14, 29.34], [5.55, 1.24, 41.18], [6.16, 3.09, 39.12], [5.55, 1.25, 37.07], [6.16, 3.1, 35.03], [5.59, 1.21, 32.99], [6.17, 3.08, 31.07], [0.61, 4.94, 41.18], [1.23, 0.63, 39.12], [0.62, 4.95, 37.07], [1.25, 0.63, 35.04], [0.56, 4.97, 32.98], [0.91, 5.18, 29.07], [3.08, 0.01, 41.18], [3.7, 1.86, 39.12], [3.08, 0.01, 37.07], [3.72, 1.87, 35.03], [3.08, 0.01, 33.01], [3.74, 1.79, 31.07], [4.31, 3.71, 41.18], [4.93, 5.56, 39.12], [4.32, 3.71, 37.07], [4.91, 5.56, 35.04], [4.32, 3.73, 32.99], [5.27, 0.99, 29.08], [1.85, 2.48, 41.18], [2.46, 4.33, 39.12], [1.85, 2.48, 37.07], [2.44, 4.32, 35.02], [1.84, 2.46, 33.0], [2.42, 4.38, 31.07]], "relaxed_positions_A": [[2.21, 2.2, 6.82], [3.96, 3.95, 6.82], [5.28, 5.28, 8.2], [0.88, 0.89, 8.21], [0.01, 3.09, 7.99], [3.07, 6.15, 8.0], [1.01, 5.15, 9.69], [5.15, 1.02, 9.68], [4.07, 4.06, 9.86], [2.11, 2.11, 9.86], [4.04, 2.13, 11.41], [2.12, 4.04, 11.42], [0.0, 3.08, 11.41], [3.09, 6.17, 11.41], [2.13, 2.13, 12.95], [4.04, 4.04, 12.95], [5.21, 0.96, 13.12], [0.96, 5.21, 13.12], [5.2, 5.2, 14.65], [0.97, 0.97, 14.65], [0.0, 3.08, 14.65], [3.08, 0.0, 14.65], [0.96, 5.21, 16.18], [5.21, 0.96, 16.18], [4.04, 4.04, 16.35], [2.13, 2.13, 16.35], [4.05, 2.12, 17.88], [2.12, 4.05, 17.88], [0.0, 3.08, 17.88], [3.08, 0.0, 17.88], [2.13, 2.13, 19.41], [4.04, 4.04, 19.41], [5.21, 0.96, 19.58], [0.96, 5.21, 19.58], [5.2, 5.2, 21.11], [0.97, 0.97, 21.11], [0.0, 3.08, 21.11], [3.08, 0.0, 21.11], [0.96, 5.21, 22.64], [5.21, 0.96, 22.64], [4.04, 4.04, 22.81], [2.13, 2.13, 22.81], [4.05, 2.12, 24.34], [2.12, 4.05, 24.34], [6.17, 3.08, 24.35], [3.08, 0.0, 24.35], [2.14, 2.12, 25.87], [4.02, 4.05, 25.87], [5.19, 0.96, 26.03], [0.98, 5.22, 26.03], [5.2, 5.22, 27.55], [0.97, 0.95, 27.55], [6.16, 3.09, 27.53], [3.08, 0.0, 27.68], [4.35, 4.16, 29.43], [1.82, 2.04, 29.42], [5.54, 1.24, 41.23], [6.16, 3.09, 39.17], [5.55, 1.24, 37.12], [6.16, 3.09, 35.07], [5.59, 1.22, 33.04], [6.17, 3.09, 31.09], [0.61, 4.94, 41.23], [1.23, 0.62, 39.17], [0.61, 4.94, 37.12], [1.23, 0.63, 35.09], [0.57, 4.96, 33.04], [0.91, 5.18, 29.07], [3.08, 0.01, 41.23], [3.69, 1.86, 39.17], [3.08, 0.01, 37.12], [3.71, 1.86, 35.07], [3.08, 0.01, 33.04], [3.74, 1.8, 31.06], [4.31, 3.71, 41.23], [4.93, 5.56, 39.17], [4.31, 3.71, 37.12], [4.93, 5.56, 35.09], [4.31, 3.72, 33.04], [5.26, 0.99, 29.07], [1.84, 2.47, 41.23], [2.46, 4.33, 39.17], [1.85, 2.48, 37.12], [2.45, 4.32, 35.06], [1.85, 2.46, 33.04], [2.42, 4.37, 31.07]], "largest_force_eV_per_A": 0.029}, "notes_on_the_results": {"known_limit": "An outer plane is only partly filled on FeGa₃(001) (which keeps Ga₂ of a plane of Ga₄). Such a face's bare levels may be far from a real surface's, and so may the line-up where the crystals hardly bond. The crystals have begun to react or mix, which the values include, where atoms have lost at least half of their shortest bonds to their own crystal and are bonded to the other: 2 Al of Al (from Al to Fe). Against measurements of liquid metals on crystals with a gap, this method's works of separation did worse than predicting no change. They are those of ideal, clean faces, and can be many times the measured ones, above all on diamond, SiC and nitrides. ", "warnings": ["Alone, the slab of FeGa₃ has states deep in its gap, as a face that isn't fully reconstructed does. Its bare levels, the dipole and the work may therefore be far from a real surface's.", "The joined cell has rearranged, moving an atom of Al in Al by 2.6 Å, and another search could end elsewhere."]}, "run_times": ["structure search with the learned potential PET-MAD and D3 (86 atoms): 385 s on 16 vCPUs (AMD EPYC).", "r²SCAN+rVV10 potentials and edges of a bulk crystal in our DFT code (16 atoms): 7 s on 16 vCPUs (AMD EPYC).", "HSE06 band edges of a bulk crystal in our DFT code (16 atoms): 9 s on 60 vCPUs (AMD EPYC).", "r²SCAN+rVV10 relaxation of a slab in our DFT code, 5 runs (30 to 86 atoms): 67 to 254 s each on 16 vCPUs (AMD EPYC, Intel Xeon).", "r²SCAN+rVV10 single point of a slab in our DFT code, 5 runs (30 to 86 atoms): 10 to 216 s each on 16 vCPUs (AMD EPYC, Intel Xeon)."]}